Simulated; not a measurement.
{"material": "F-43m YNiSb(110) on Fddd RuAl₂(111)", "family": "junctions of semiconductors and insulators", "design": {"substrate": "RuAl2", "film": "YNiSb", "fit": 1}, "method": "One abrupt interface between two stoichiometric slabs in vacuum, at 0 K, with the film strained to the substrate. Indices are on the axes of each space group's standard setting. Each crystal was relaxed beforehand in r²SCAN+rVV10 in VASP. The learned potential PET-MAD ranked its faces and endings, and with D3 chose the arrangement, and but for magnetic metals and some other magnets set the film's thinning and inner displacements and each slab's far face, which DFT holds as they are. r²SCAN+rVV10 in our DFT code (PAW, 480 eV, dipole correction) relaxed up to 6 Å on each side of the interface, and the same atoms of each slab alone, for up to three pairs of endings. The values are those of the pair with the highest work of separation less the cost of its two cuts, which is the potential's less what the bare slabs gain in DFT. Band edges are those of the unstrained bulk crystals in HSE06, plus any spin–orbit shift from r²SCAN in VASP, lined up by the atoms' potentials in each slab's middle, and followed to the interface along any field there.", "check_against_measurements": {"summary": "The valence offsets were compared with published measurements on 103 pairs, whatever face was measured, and the conduction offsets on 40, many of them derived from measured gaps. They were 0.91 and 0.93 eV off (root mean square). Half of the valence offsets were within 0.38 eV, but 19 missed by over 1 eV, and the worst by 3.9 eV. Sorted afterwards, those with a face that is said to be made neutral by a partly filled plane, or with a warning of a field, did no better than predicting no change, and those with a gap of over 6 eV were about 1.2 eV off. The work and the dipole are unchecked. About a fifth of the library was added after this comparison: most of its magnets, ordered alloys and semimetals, every crystal of over 24 atoms, and those with Pr, Nd or a noble gas.", "properties": {"valence offset": {"bar": "missed, with a mean error in a change of 0.92 eV, against a bar of 0.35 and 1.76 for predicting no change", "least_change_taken_as_resolved": "0.95 eV"}, "conduction offset": {"bar": "missed, with a mean error in a change of 0.70 eV, against a bar of 0.35 and 1.42 for predicting no change", "least_change_taken_as_resolved": "0.95 eV"}}}, "known_limit": "Our DFT code often warns that a k-mesh, which is shifted off Γ, lacks the crystal's symmetry. For 107 bulk crystals with that warning, the HSE06 gaps were within 0.1 eV of VASP's. Its effect on the slabs is untested.", "warnings": ["Nothing tests how far the two crystals would react in time, or whether this interface could be grown. Other faces, endings or oxygen contents can give very different values."], "caution": "Some of these results are doubtful; see the notes after them.", "substrate": {"formula": "RuAl2", "space_group": "Fddd", "lattice_lengths_A": [4.699, 7.963, 8.772], "face": "(111)", "cells_in_the_ending": 1, "outer_planes_before_relaxing": "Al, RuAl at 1.1 Å, RuAl at 2.3 Å", "on_the_relaxed_bare_face": "each element's outermost atom lies at a depth of 0.0 Å for Al and 1.1 Å for Ru", "hse06_gap_eV": 0.59, "r2scan_rvv10_gap_without_spin_orbit_coupling_eV": 0.18, "spin_orbit_coupling_included": true, "bare_ionisation_energy_eV": 4.03, "bare_electron_affinity_eV": 3.43}, "film": {"formula": "YNiSb", "space_group": "F-43m", "lattice_lengths_A": [6.312, 6.312, 6.312], "face": "(110)", "cells_in_the_ending": 1, "outer_planes_before_relaxing": "YNiSb, YNiSb at 2.2 Å", "on_the_relaxed_bare_face": "each element's outermost atom lies at a depth of 0.0 Å for Sb, 0.1 Å for Y and 0.3 Å for Ni", "note": "The lattice lengths are the unstrained crystal's, and the bare levels the strained film's.", "hse06_gap_eV": 0.4, "r2scan_rvv10_gap_without_spin_orbit_coupling_eV": 0.4, "spin_orbit_coupling_included": true, "bare_ionisation_energy_eV": 3.9, "bare_electron_affinity_eV": 3.5}, "fit": "3 cells of YNiSb(110) on 4 of RuAl₂(111), with [1-10] along [1-10], in 89.3 Å² and 234 atoms; the film is strained by +3.7% and +1.9% in the plane and −1.8% along its normal", "values": {"valence_offset_eV": -0.65, "conduction_offset_eV": -0.85, "work_of_separation_J_per_m2": 1.99, "shortest_distance_across_A": 2.4, "interface_dipole_eV": -0.78, "alignment": "a broken gap (type III), with the lower conduction edge in YNiSb and the higher valence edge in RuAl₂"}, "standard_errors": {"valence_offset_eV": 0.2, "conduction_offset_eV": 0.2, "interface_dipole_eV": 0.2}, "definitions": {"valence_offset_eV": "The film's valence edge less the substrate's.", "conduction_offset_eV": "The film's conduction edge less the substrate's.", "work_of_separation_J_per_m2": "The energy to part the interface into two relaxed slabs, with the film still strained.", "shortest_distance_across_A": "The shortest distance between an atom of the substrate and one of the film.", "interface_dipole_eV": "How far joining raises the film's levels against the substrate's, from where a common vacuum level puts them.", "standard_errors": "Rough allowances for tied endings, a field in a slab, charge in r²SCAN's bands or a semimetal's gap on the k-mesh. They aren't statistical, and leave out the method's own error."}, "search": ["the learned potential PET-MAD, with D3's dispersion, relaxed 32 placings, and has a work of separation of 2.11 J/m² for this one", "RuAl₂ ends, before relaxing and in one cell of its face, in Al, RuAl at 1.1 Å, RuAl at 2.3 Å", "YNiSb ends, before relaxing and in one cell of its face, in YNiSb, YNiSb at 2.2 Å"], "other_endings": [], "bonding": "shortest distance across 2.40 Å (Ni–Al, the film's atom first); contacts within 1.17 times their covalent radii and 0.7 Å of both atoms' shortest: Ni–Al 4.5 per nm² at 2.40–2.58 Å, Sb–Al 5.6 per nm² at 2.54–2.93 Å, Y–Al 9.0 per nm² at 2.93–3.38 Å, Y–Ru 2.2 per nm² at 3.07–3.14 Å, Ni–Ru 1.1 per nm² at 3.07 Å", "structure": {"cell_A": [[4.623, 0.0, 0.0], [0.154, 19.322, 0.0], [0.0, 0.0, 57.6]], "symbols": "Al Al Ru Ru Al Al Al Al Ru Ru Al Al Al Al Ru Ru Al Al Al Al Ru Ru Al Al Al Al Ru Ru Al Al Al Al Ru Ru Al Al Al Al Ru Ru Al Al Al Al Ru Ru Al Al Al Al Ru Ru Al Al Al Al Ru Ru Al Al Al Al Ru Ru Al Al Al Al Ru Ru Al Al Al Al Ru Ru Al Al Al Al Ru Ru Al Al Al Al Ru Ru Al Al Al Al Ru Ru Al Al Al Al Ru Ru Al Al Al Al Ru Ru Al Al Al Al Ru Ru Al Al Al Al Ru Ru Al Al Al Al Ru Ru Al Al Al Al Ru Ru Al Al Al Al Ru Ru Al Al Al Al Ru Ru Al Al Y Ni Sb Y Ni Sb Y Ni Sb Y Ni Sb Y Ni Sb Y Ni Sb Y Ni Sb Y Ni Sb Y Ni Sb Y Ni Sb Y Ni Sb Y Ni Sb Y Ni Sb Y Ni Sb Y Ni Sb Y Ni Sb Y Ni Sb Y Ni Sb Y Ni Sb Y Ni Sb Y Ni Sb Y Ni Sb Y Ni Sb Y Ni Sb Y Ni Sb Y Ni Sb Y Ni Sb Y Ni Sb Y Ni Sb Y Ni Sb", "substrate_atoms": 144, "positions_from_the_learned_potential_A": [[2.68, 2.94, 7.28], [3.99, 0.2, 7.9], [0.34, 2.54, 8.32], [2.68, 4.47, 9.3], [2.66, 1.86, 9.55], [0.33, 3.95, 10.4], [0.37, 1.38, 10.77], [2.67, 3.36, 11.67], [2.62, 0.81, 12.01], [0.31, 2.8, 12.9], [0.25, 0.25, 13.19], [2.57, 2.24, 14.11], [3.79, 4.5, 14.45], [0.29, 1.66, 15.37], [1.43, 3.94, 15.66], [2.54, 1.1, 16.58], [3.68, 3.38, 16.87], [0.18, 0.55, 17.79], [1.4, 2.81, 18.12], [3.71, 4.8, 19.04], [3.66, 2.25, 19.33], [1.35, 4.24, 20.25], [1.29, 1.69, 20.54], [3.61, 3.68, 21.46], [3.64, 1.11, 21.8], [1.33, 3.1, 22.72], [1.27, 0.55, 23.01], [3.6, 2.54, 23.88], [0.12, 4.81, 24.21], [1.22, 1.96, 25.11], [2.46, 4.21, 25.46], [3.55, 1.54, 26.27], [0.14, 3.73, 26.61], [1.35, 0.88, 27.5], [2.29, 3.22, 28.01], [3.76, 0.72, 28.56], [3.88, 7.77, 7.28], [0.57, 5.03, 7.9], [1.53, 7.37, 8.32], [3.87, 9.3, 9.3], [3.85, 6.69, 9.55], [1.53, 8.78, 10.4], [1.56, 6.21, 10.77], [3.87, 8.19, 11.67], [3.82, 5.64, 12.01], [1.5, 7.63, 12.9], [1.45, 5.08, 13.19], [3.76, 7.07, 14.11], [0.36, 9.33, 14.45], [1.48, 6.49, 15.37], [2.62, 8.77, 15.66], [3.74, 5.93, 16.58], [0.25, 8.21, 16.87], [1.37, 5.38, 17.79], [2.6, 7.64, 18.12], [0.29, 9.63, 19.04], [0.23, 7.08, 19.33], [2.54, 9.07, 20.25], [2.49, 6.52, 20.54], [0.18, 8.51, 21.46], [0.21, 5.94, 21.8], [2.52, 7.93, 22.72], [2.47, 5.38, 23.01], [0.17, 7.37, 23.88], [1.31, 9.68, 24.26], [2.43, 6.78, 25.09], [3.65, 9.02, 25.5], [0.13, 6.3, 26.28], [1.33, 8.49, 26.57], [2.49, 5.64, 27.47], [3.49, 7.89, 28.04], [0.22, 5.38, 28.6], [0.45, 12.6, 7.28], [1.76, 9.86, 7.9], [2.73, 12.2, 8.32], [0.44, 14.13, 9.3], [0.43, 11.52, 9.55], [2.72, 13.61, 10.4], [2.76, 11.04, 10.77], [0.44, 13.02, 11.67], [0.39, 10.47, 12.01], [2.7, 12.46, 12.9], [2.64, 9.91, 13.19], [0.33, 11.9, 14.11], [1.56, 14.16, 14.45], [2.67, 11.32, 15.37], [3.81, 13.6, 15.66], [0.31, 10.76, 16.58], [1.45, 13.05, 16.87], [2.57, 10.21, 17.79], [3.79, 12.47, 18.12], [1.48, 14.46, 19.04], [1.43, 11.91, 19.33], [3.74, 13.9, 20.25], [3.68, 11.35, 20.54], [1.37, 13.34, 21.46], [1.4, 10.77, 21.8], [3.71, 12.76, 22.72], [3.66, 10.21, 23.01], [1.35, 12.2, 23.91], [2.48, 14.51, 24.28], [3.6, 11.6, 25.17], [0.2, 13.86, 25.53], [1.33, 11.09, 26.54], [2.48, 13.36, 26.63], [3.63, 10.42, 27.6], [4.69, 12.82, 28.08], [1.11, 9.53, 28.74], [1.64, 17.43, 7.28], [2.95, 14.69, 7.9], [3.92, 17.03, 8.32], [1.64, 18.96, 9.3], [1.62, 16.35, 9.55], [3.91, 18.44, 10.4], [3.95, 15.87, 10.77], [1.63, 17.85, 11.67], [1.58, 15.3, 12.01], [3.89, 17.29, 12.9], [3.84, 14.74, 13.19], [1.52, 16.73, 14.11], [2.75, 18.99, 14.45], [3.87, 16.15, 15.37], [0.39, 18.43, 15.66], [1.5, 15.59, 16.58], [2.64, 17.88, 16.87], [3.76, 15.04, 17.79], [0.36, 17.3, 18.12], [2.67, 19.29, 19.04], [2.62, 16.74, 19.33], [0.31, 18.73, 20.25], [0.25, 16.18, 20.54], [2.57, 18.17, 21.46], [2.6, 15.6, 21.8], [0.29, 17.59, 22.72], [0.23, 15.04, 23.01], [2.51, 17.04, 23.91], [3.66, 19.3, 24.23], [4.7, 16.45, 25.16], [1.36, 18.71, 25.53], [2.38, 16.04, 26.49], [3.62, 18.25, 26.65], [4.67, 15.37, 27.54], [0.96, 17.77, 28.12], [2.09, 14.66, 28.66], [0.56, 15.02, 50.25], [2.88, 16.69, 50.09], [0.58, 18.18, 50.32], [2.9, 18.27, 48.07], [0.54, 13.42, 48.08], [2.87, 15.01, 48.09], [0.56, 15.04, 45.88], [2.88, 16.61, 45.88], [0.59, 18.24, 45.88], [2.9, 18.26, 43.69], [0.54, 13.39, 43.69], [2.87, 15.02, 43.69], [0.56, 15.04, 41.5], [2.88, 16.61, 41.5], [0.59, 18.24, 41.5], [2.9, 18.26, 39.31], [0.54, 13.39, 39.3], [2.87, 15.02, 39.3], [0.56, 15.04, 37.11], [2.88, 16.61, 37.11], [0.59, 18.24, 37.11], [2.93, 18.29, 34.93], [0.55, 13.35, 34.95], [2.94, 15.04, 34.99], [0.71, 15.05, 32.91], [3.01, 16.64, 32.82], [0.67, 18.2, 32.66], [3.08, 17.85, 30.33], [0.71, 13.55, 30.45], [3.12, 14.81, 30.96], [0.51, 8.57, 50.25], [2.83, 10.25, 50.09], [0.53, 11.74, 50.32], [2.85, 11.83, 48.07], [0.49, 6.97, 48.08], [2.82, 8.57, 48.09], [0.51, 8.6, 45.88], [2.83, 10.17, 45.88], [0.53, 11.8, 45.88], [2.85, 11.82, 43.69], [0.49, 6.95, 43.69], [2.82, 8.58, 43.69], [0.51, 8.6, 41.5], [2.83, 10.17, 41.5], [0.53, 11.8, 41.5], [2.85, 11.82, 39.31], [0.49, 6.95, 39.3], [2.82, 8.58, 39.3], [0.51, 8.6, 37.11], [2.83, 10.17, 37.11], [0.53, 11.8, 37.11], [2.86, 11.83, 34.9], [0.43, 6.93, 34.93], [2.8, 8.6, 34.94], [0.46, 8.63, 32.81], [2.82, 10.25, 32.71], [0.58, 11.81, 32.63], [2.91, 11.74, 30.26], [0.27, 6.96, 30.54], [2.71, 8.53, 30.76], [0.46, 2.13, 50.25], [2.78, 3.81, 50.09], [0.48, 5.3, 50.32], [2.8, 5.39, 48.07], [0.44, 0.53, 48.08], [2.77, 2.13, 48.09], [0.46, 2.16, 45.88], [2.77, 3.73, 45.88], [0.48, 5.35, 45.88], [2.79, 5.38, 43.69], [0.44, 0.51, 43.69], [2.77, 2.13, 43.69], [0.46, 2.16, 41.5], [2.77, 3.73, 41.5], [0.48, 5.35, 41.5], [2.79, 5.38, 39.31], [0.44, 0.51, 39.3], [2.77, 2.13, 39.3], [0.46, 2.16, 37.11], [2.77, 3.73, 37.11], [0.48, 5.35, 37.11], [2.74, 5.38, 34.92], [0.46, 0.51, 34.9], [2.72, 2.14, 34.92], [0.34, 2.11, 32.7], [2.66, 3.71, 32.76], [0.36, 5.35, 32.73], [2.59, 5.38, 30.52], [0.64, 0.19, 30.35], [2.52, 2.04, 30.57]], "relaxed_positions_A": [[2.68, 2.94, 7.28], [3.99, 0.2, 7.9], [0.34, 2.54, 8.32], [2.68, 4.47, 9.3], [2.66, 1.86, 9.55], [0.33, 3.95, 10.4], [0.37, 1.38, 10.77], [2.67, 3.36, 11.67], [2.62, 0.81, 12.01], [0.31, 2.8, 12.9], [0.25, 0.25, 13.19], [2.57, 2.24, 14.11], [3.79, 4.5, 14.45], [0.29, 1.66, 15.37], [1.43, 3.94, 15.66], [2.54, 1.1, 16.58], [3.68, 3.38, 16.87], [0.18, 0.55, 17.79], [1.4, 2.81, 18.12], [3.71, 4.8, 19.04], [3.66, 2.25, 19.33], [1.35, 4.24, 20.25], [1.29, 1.69, 20.54], [3.61, 3.68, 21.46], [3.64, 1.11, 21.8], [1.33, 3.1, 22.72], [1.27, 0.55, 23.01], [3.6, 2.55, 23.89], [0.12, 4.82, 24.22], [1.23, 1.97, 25.1], [2.47, 4.21, 25.48], [3.55, 1.55, 26.28], [0.15, 3.75, 26.62], [1.35, 0.92, 27.48], [2.29, 3.22, 28.03], [3.77, 0.74, 28.56], [3.88, 7.77, 7.28], [0.57, 5.03, 7.9], [1.53, 7.37, 8.32], [3.87, 9.3, 9.3], [3.85, 6.69, 9.55], [1.53, 8.78, 10.4], [1.56, 6.21, 10.77], [3.87, 8.19, 11.67], [3.82, 5.64, 12.01], [1.5, 7.63, 12.9], [1.45, 5.08, 13.19], [3.76, 7.07, 14.11], [0.36, 9.33, 14.45], [1.48, 6.49, 15.37], [2.62, 8.77, 15.66], [3.74, 5.93, 16.58], [0.25, 8.21, 16.87], [1.37, 5.38, 17.79], [2.6, 7.64, 18.12], [0.29, 9.63, 19.04], [0.23, 7.08, 19.33], [2.54, 9.07, 20.25], [2.49, 6.52, 20.54], [0.18, 8.51, 21.46], [0.21, 5.94, 21.8], [2.52, 7.93, 22.72], [2.47, 5.38, 23.01], [0.17, 7.38, 23.89], [1.31, 9.68, 24.24], [2.44, 6.8, 25.08], [3.67, 9.04, 25.47], [0.17, 6.32, 26.29], [1.34, 8.51, 26.57], [2.52, 5.69, 27.51], [3.53, 7.96, 27.99], [0.23, 5.36, 28.61], [0.45, 12.6, 7.28], [1.76, 9.86, 7.9], [2.73, 12.2, 8.32], [0.44, 14.13, 9.3], [0.43, 11.52, 9.55], [2.72, 13.61, 10.4], [2.76, 11.04, 10.77], [0.44, 13.02, 11.67], [0.39, 10.47, 12.01], [2.7, 12.46, 12.9], [2.64, 9.91, 13.19], [0.33, 11.9, 14.11], [1.56, 14.16, 14.45], [2.67, 11.32, 15.37], [3.81, 13.6, 15.66], [0.31, 10.76, 16.58], [1.45, 13.05, 16.87], [2.57, 10.21, 17.79], [3.79, 12.47, 18.12], [1.48, 14.46, 19.04], [1.43, 11.91, 19.33], [3.74, 13.9, 20.25], [3.68, 11.35, 20.54], [1.37, 13.34, 21.46], [1.4, 10.77, 21.8], [3.71, 12.76, 22.72], [3.66, 10.21, 23.01], [1.36, 12.21, 23.93], [2.5, 14.51, 24.28], [3.61, 11.64, 25.14], [0.23, 13.88, 25.54], [1.34, 11.12, 26.45], [2.5, 13.37, 26.66], [3.65, 10.46, 27.57], [4.75, 12.81, 28.08], [1.22, 9.71, 28.67], [1.64, 17.43, 7.28], [2.95, 14.69, 7.9], [3.92, 17.03, 8.32], [1.64, 18.96, 9.3], [1.62, 16.35, 9.55], [3.91, 18.44, 10.4], [3.95, 15.87, 10.77], [1.63, 17.85, 11.67], [1.58, 15.3, 12.01], [3.89, 17.29, 12.9], [3.84, 14.74, 13.19], [1.52, 16.73, 14.11], [2.75, 18.99, 14.45], [3.87, 16.15, 15.37], [0.39, 18.43, 15.66], [1.5, 15.59, 16.58], [2.64, 17.88, 16.87], [3.76, 15.04, 17.79], [0.36, 17.3, 18.12], [2.67, 19.29, 19.04], [2.62, 16.74, 19.33], [0.31, 18.73, 20.25], [0.25, 16.18, 20.54], [2.57, 18.17, 21.46], [2.6, 15.6, 21.8], [0.29, 17.59, 22.72], [0.23, 15.04, 23.01], [2.51, 17.04, 23.93], [3.66, 19.3, 24.23], [4.69, 16.47, 25.15], [1.37, 18.7, 25.52], [2.37, 16.05, 26.47], [3.62, 18.26, 26.68], [4.65, 15.39, 27.58], [0.99, 17.8, 28.1], [2.11, 14.72, 28.65], [0.57, 15.04, 50.28], [2.89, 16.72, 50.12], [0.59, 18.2, 50.36], [2.91, 18.29, 48.1], [0.55, 13.44, 48.11], [2.88, 15.03, 48.12], [0.57, 15.06, 45.91], [2.89, 16.63, 45.91], [0.6, 18.26, 45.91], [2.91, 18.28, 43.72], [0.55, 13.41, 43.72], [2.88, 15.04, 43.72], [0.57, 15.06, 41.53], [2.89, 16.63, 41.53], [0.6, 18.26, 41.53], [2.91, 18.28, 39.34], [0.55, 13.41, 39.34], [2.88, 15.04, 39.34], [0.57, 15.06, 37.14], [2.89, 16.63, 37.14], [0.6, 18.26, 37.14], [2.93, 18.31, 34.94], [0.57, 13.38, 34.97], [2.94, 15.05, 35.02], [0.7, 15.08, 32.92], [2.99, 16.66, 32.85], [0.67, 18.23, 32.68], [3.08, 17.91, 30.35], [0.71, 13.54, 30.47], [3.1, 14.86, 30.99], [0.52, 8.6, 50.28], [2.84, 10.27, 50.12], [0.54, 11.76, 50.36], [2.86, 11.85, 48.1], [0.5, 7.0, 48.11], [2.83, 8.59, 48.12], [0.52, 8.62, 45.91], [2.84, 10.19, 45.91], [0.54, 11.82, 45.91], [2.86, 11.84, 43.72], [0.5, 6.97, 43.72], [2.83, 8.6, 43.72], [0.52, 8.62, 41.53], [2.84, 10.19, 41.53], [0.54, 11.82, 41.53], [2.86, 11.84, 39.34], [0.5, 6.97, 39.34], [2.83, 8.6, 39.34], [0.52, 8.62, 37.14], [2.84, 10.19, 37.14], [0.54, 11.82, 37.14], [2.88, 11.84, 34.91], [0.44, 6.97, 34.96], [2.81, 8.62, 34.97], [0.46, 8.64, 32.81], [2.83, 10.24, 32.73], [0.6, 11.82, 32.65], [2.95, 11.82, 30.31], [0.28, 6.91, 30.6], [2.72, 8.53, 30.75], [0.47, 2.16, 50.28], [2.79, 3.83, 50.12], [0.49, 5.32, 50.36], [2.81, 5.41, 48.1], [0.45, 0.56, 48.11], [2.78, 2.15, 48.12], [0.47, 2.18, 45.91], [2.78, 3.75, 45.91], [0.49, 5.38, 45.91], [2.8, 5.4, 43.72], [0.45, 0.53, 43.72], [2.78, 2.16, 43.72], [0.47, 2.18, 41.53], [2.78, 3.75, 41.53], [0.49, 5.38, 41.53], [2.8, 5.4, 39.34], [0.45, 0.53, 39.34], [2.78, 2.16, 39.34], [0.47, 2.18, 37.14], [2.78, 3.75, 37.14], [0.49, 5.38, 37.14], [2.75, 5.41, 34.96], [0.46, 0.53, 34.94], [2.74, 2.16, 34.95], [0.38, 2.13, 32.74], [2.7, 3.76, 32.82], [0.38, 5.36, 32.77], [2.61, 5.35, 30.55], [0.63, 0.25, 30.39], [2.59, 2.07, 30.65]], "largest_force_eV_per_A": 0.06}, "notes_on_the_results": {"warnings": ["Alone, the slab of RuAl₂ has states deep in its gap, as a face that isn't fully reconstructed does. Its bare levels, the dipole and the work may therefore be far from a real surface's, and so may the line-up where the crystals hardly bond.", "In the slab of YNiSb, the elements' potentials have shifted from the bulk's by amounts that differ by 0.29 eV, and their mean places its edges.", "In r²SCAN's narrower gaps the two crystals' bands overlap, so charge that passes between them may make the offsets too small."]}, "run_times": ["structure search with the learned potential PET-MAD and D3 (234 atoms): 459 s on 16 vCPUs (AMD EPYC).", "r²SCAN+rVV10 potentials and edges of a bulk crystal in our DFT code, 2 runs (3 to 6 atoms): 6 to 7 s each on 16 vCPUs (AMD EPYC, Intel Xeon).", "HSE06 band edges of a bulk crystal in our DFT code, 2 runs (3 to 6 atoms): 7 to 12 s each on 16 vCPUs (AMD EPYC, Intel Xeon).", "r²SCAN+rVV10 relaxation of a slab in our DFT code, 3 runs (90 to 234 atoms): 175 to 2,061 s each on 16 vCPUs (AMD EPYC, Intel Xeon).", "r²SCAN+rVV10 single point of a slab in our DFT code (234 atoms): 717 s on 60 vCPUs (Intel Xeon).", "r²SCAN+rVV10 single point of a slab in our DFT code, 2 runs (90 to 144 atoms): 109 to 197 s each on 16 vCPUs (AMD EPYC, Intel Xeon)."]}